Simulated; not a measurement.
{"formula": "TlOsOCl4", "space_group": "C2/m", "property": "effective masses", "method": {"name": "r²SCAN+rVV10 without spin–orbit coupling or phonons, as the bare bands' conductivity masses, averaged over each edge's carriers at 300 K", "program": "The DFT code and BoltzTraP2 26.3.1", "known_error": "We have no test on magnets, whose masses depend strongly on the functional."}, "notes": ["The layers lie in the bc plane.", "A carrier's mass is the harmonic mean over directions.", "The distance to the next band is the least at one k-point, among the states within 0.1 eV of the edge.", "The masses are averaged over magnetic domains.", "Spin–orbit coupling on its heavy atoms can change the masses markedly.", "The moments are held in their order, which a real crystal may have lost at 300 K. Another order, even of nearly the same energy, can halve or double a heavy mass.", "The remaining notes are on the crystal's structure and ground state.", "The ground state's two gaps alone don't show whether spin–orbit coupling has inverted the bands.", "Without a U, the gap in r²SCAN+rVV10 of a compound with moments on an open d shell can be several times too narrow.", "The magnetic orders were compared without spin–orbit coupling, which is strong on Os, and can change which is lowest.", "r²SCAN+rVV10 can choose the wrong magnetic order, or give one to a crystal that really has none."], "caution": "Some of these results are doubtful; see the notes after them.", "structure": {"cell": {"a": 11.926, "b": 3.726, "c": 7.319, "beta": 108.94}, "sites": [["Tl", "2a", 0, 0, 0], ["Os", "2d", 0, 0.5, 0.5], ["O", "2c", 0, 0, 0.5], ["Cl", "4i", 0.3509, 0, 0.1975], ["Cl", "4i", 0.3588, 0, 0.6577]], "relaxed_in": "r²SCAN+rVV10", "starting_structure": "a guess, made by putting other elements into another crystal's structure, and relaxing or resizing it with learned potentials"}, "values": {"electron_mass_mₑ": 2.3, "electron_masses_by_direction_mₑ": {"at 2° from c": 1.3, "at 2° from the normal to the bc plane": 2.5, "along b": 7.5}, "electron_mass_within_layers_mₑ": 2.2, "electron_density_of_states_mass_mₑ": 3.0, "effective_density_of_conduction_states_at_300_K_per_cm3": 1.3e+20, "distance_to_the_next_conduction_band_of_its_spin_eV": 0.71, "hole_mass_mₑ": 0.6, "hole_masses_by_direction_mₑ": {"along b": 0.31, "at 3° from c": 0.62, "at 3° from the normal to the bc plane": 12}, "hole_mass_within_layers_mₑ": 0.41, "hole_density_of_states_mass_mₑ": 1.1, "effective_density_of_valence_states_at_300_K_per_cm3": 3e+19, "distance_to_the_next_valence_band_of_its_spin_eV": 0.06}, "ground_state": {"method": "r²SCAN+rVV10", "program": "dft", "energy_above_hull_meV_per_atom": 0, "magnetic_order": "antiferromagnetic"}, "notes_on_the_results": {"notes": ["The gap of these bands, 0.12 eV, is well under HSE06's, 1.03, so their edges may be other states than the real ones, or have other shapes.", "The magnetic cell is twice as large as the crystal's primitive cell. That folds the bands, so the next band can be the same one, brought from another wavevector.", "The remaining notes are on the crystal's structure and ground state.", "Against the structure on which the magnetic orders were first compared, the lowest one's relaxation strains the crystal by up to 1.2%."]}, "run_times": {"this_property": ["r²SCAN+rVV10 single point with band energies, 5 runs (14 atoms, 144 k-points, spin-polarised): from 20 s (bands at 270 k-points) to 84 s (bands at 293 k-points) on 16 vCPUs, summing to 3.9 min.", "BoltzTraP2, band interpolation and Boltzmann transport (14 atoms, 8 bands, 615 irreducible k-points): 8 s on 4 vCPUs (AMD EPYC).", "Together these used 63 vCPU-minutes."]}}